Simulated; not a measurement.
{"series": "Adsorption of the methylaluminium chlorides on α-cristobalite SiO₂(101) with 4.9 OCH₃ per nm², beyond DFT", "what_changes": "the number of Cl", "about": "These values are gathered from the members' own records, and the series may have further members that aren't given here. A pair of members is compared in the methods that have both. The methods disagree on it if two put it in opposite orders, each by more than any stated margin, and it's otherwise too close to tell if one is within that margin. Signs are counted likewise. A percentage is null where the mean size is within the margin. Agreement between methods doesn't show that they're right.", "quantities": [{"quantity": "adsorption energy, in eV", "methods_and_checks": ["Plane-wave PAW DFT, with one adsorbate in a periodic slab's cell. A learned potential proposed the poses, r²SCAN+rVV10 relaxed the best, and the other functionals took its lowest structure, which they relaxed again on metals and left as it was elsewhere, so another form may be lower in them. Each value is for the lowest structure found in which the adsorbate stays whole, counted from the clean slab and the free adsorbate, and is negative for binding. A member that reacted in every start, or in effect in its lowest structure, is missing. Reactions weren't searched for and no barrier was calculated, so a member with no remark on a lower product may be only metastable too. Members can also differ in their cell, as each one's coverage shows, and unlike surfaces in their slab's thickness and in how fully they're ended. The methods beyond DFT are single points on r²SCAN+rVV10's structures. The RPA takes the whole slab and PBEsol's orbitals, and rSE adds renormalised single excitations. A CCSD(T)-corrected value is RPA+rSE's on the slab, or failing that r²SCAN+rVV10's, plus CCSD(T)'s difference from it on a capped cluster."], "members": [{"member": "AlMe3", "note": "0.6 per nm²; Al bonded to the surface's O at 2.01 Å; counted from the monomer, though its vapour can be largely dimers; the search also met a lower product of a reaction, at -3.28 eV in r²SCAN+rVV10; in r²SCAN+rVV10 its class is unchecked against measurements; in CCSD(T) its class is unchecked against measurements", "CCSD(T)-corrected": -1.02, "RPA+rSE": -1.03, "RPA": -0.82, "r²SCAN+rVV10": -1.06, "rev-vdW-DF2": -0.83, "RPBE-D3": -0.78, "HSE06-D3": -0.99, "ωB97M-V": -1.09}, {"member": "AlMe2Cl", "note": "0.6 per nm²; Al bonded to the surface's O at 1.97 Å; counted from the monomer, though its vapour can be largely dimers; the search also met a lower product of a reaction, at -3.35 eV in r²SCAN+rVV10; in r²SCAN+rVV10 its class is unchecked against measurements; its own record has a doubt; in CCSD(T) its class is unchecked against measurements", "CCSD(T)-corrected": -1.24, "RPA+rSE": -1.24, "RPA": -1.04, "r²SCAN+rVV10": -1.24, "rev-vdW-DF2": -1.0, "RPBE-D3": -0.94, "HSE06-D3": -1.2, "ωB97M-V": -1.27}, {"member": "AlCl3", "note": "0.6 per nm²; Al bonded to the surface's O at 1.88 Å; counted from the monomer, though its vapour can be largely dimers; the search also met a lower product of a reaction, at -1.74 eV in r²SCAN+rVV10; in r²SCAN+rVV10 its class is unchecked against measurements; in CCSD(T) its class is unchecked against measurements", "CCSD(T)-corrected": -1.63, "RPA+rSE": -1.63, "RPA": -1.45, "r²SCAN+rVV10": -1.64, "rev-vdW-DF2": -1.38, "RPBE-D3": -1.3, "HSE06-D3": -1.63, "ωB97M-V": -1.7}], "agreement": {"margin": 0.05, "all methods": {"on_each_member's_sign": {"agree": 3, "disagree": 0}, "on_each_pair's_order": {"agree": 3, "disagree": 0}}, "RPA+rSE against CCSD(T)-corrected": {"on_each_member's_sign": {"agree": 3, "disagree": 0}, "on_each_pair's_order": {"agree": 3, "disagree": 0}, "mean_difference": -0.00333, "mean_absolute_difference_as_percent_of_the_mean_size": 0.3, "mean_absolute_difference_in_changes_between_members_as_percent_of_their_mean_size": 1.6}, "RPA against CCSD(T)-corrected": {"on_each_member's_sign": {"agree": 3, "disagree": 0}, "on_each_pair's_order": {"agree": 3, "disagree": 0}, "mean_difference": 0.193, "mean_absolute_difference_as_percent_of_the_mean_size": 14.9, "mean_absolute_difference_in_changes_between_members_as_percent_of_their_mean_size": 3.3}, "r²SCAN+rVV10 against CCSD(T)-corrected": {"on_each_member's_sign": {"agree": 3, "disagree": 0}, "on_each_pair's_order": {"agree": 3, "disagree": 0}, "mean_difference": -0.0167, "mean_absolute_difference_as_percent_of_the_mean_size": 1.3, "mean_absolute_difference_in_changes_between_members_as_percent_of_their_mean_size": 6.6}, "rev-vdW-DF2 against CCSD(T)-corrected": {"on_each_member's_sign": {"agree": 3, "disagree": 0}, "on_each_pair's_order": {"agree": 3, "disagree": 0}, "mean_difference": 0.227, "mean_absolute_difference_as_percent_of_the_mean_size": 17.5, "mean_absolute_difference_in_changes_between_members_as_percent_of_their_mean_size": 9.8}, "RPBE-D3 against CCSD(T)-corrected": {"on_each_member's_sign": {"agree": 3, "disagree": 0}, "on_each_pair's_order": {"agree": 3, "disagree": 0}, "mean_difference": 0.29, "mean_absolute_difference_as_percent_of_the_mean_size": 22.4, "mean_absolute_difference_in_changes_between_members_as_percent_of_their_mean_size": 14.8}, "HSE06-D3 against CCSD(T)-corrected": {"on_each_member's_sign": {"agree": 3, "disagree": 0}, "on_each_pair's_order": {"agree": 3, "disagree": 0}, "mean_difference": 0.0233, "mean_absolute_difference_as_percent_of_the_mean_size": 1.8, "mean_absolute_difference_in_changes_between_members_as_percent_of_their_mean_size": 6.6}, "ωB97M-V against CCSD(T)-corrected": {"on_each_member's_sign": {"agree": 3, "disagree": 0}, "on_each_pair's_order": {"agree": 3, "disagree": 0}, "mean_difference": -0.0567, "mean_absolute_difference_as_percent_of_the_mean_size": 4.4, "mean_absolute_difference_in_changes_between_members_as_percent_of_their_mean_size": 6.6}}}]}